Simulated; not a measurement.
{"material": "Pnnm PtGe₂(110) on F-43m LiAlSi(110)", "family": "metals on semiconductors and insulators", "design": {"substrate": "LiAlSi", "film": "PtGe2", "fit": 1}, "method": "One abrupt interface between two stoichiometric slabs in vacuum, at 0 K, with the film strained to the substrate. Indices are on the axes of each space group's standard setting. Each crystal was relaxed beforehand in r²SCAN+rVV10 in VASP. The learned potential PET-MAD ranked its faces and endings, and with D3 chose the arrangement, and but for magnetic metals and some other magnets set the film's thinning and inner displacements and each slab's far face, which DFT holds as they are. r²SCAN+rVV10 in our DFT code (PAW, 480 eV, dipole correction) relaxed up to 6 Å on each side of the interface, and the same atoms of each slab alone, for up to three pairs of endings. The values are those of the pair with the highest work of separation less the cost of its two cuts, which is the potential's less what the bare slabs gain in DFT. Band edges are those of the unstrained bulk crystals in HSE06, plus any spin–orbit shift from r²SCAN in VASP, lined up by the atoms' potentials in each slab's middle, and followed to the interface along any field there.", "check_against_measurements": {"summary": "The barriers were compared with published measurements on 249 pairs, whatever face was measured and with a pair's two barriers related by its measured gap, and were 0.45 eV off for electrons and 0.53 for holes (root mean square), with the largest misses on wide gaps. Their differences between two substrates under one metal beat predicting none, though for electrons only narrowly without the gaps of over 5 eV, but those between two metals on one substrate didn't: they were 0.44 eV off against 0.38, though 70% of those measured at 0.2 eV or more had the right sign. The works were compared with those of 62 pairs, mostly from liquid drops on ceramics or glass and then raised by 28% (the median by which the solid metals' calculated surface energies exceed their liquids' measured surface tensions), and were 0.76 J/m² too high on average, most of all on nitrides, SiC and diamond, and their differences were worse than predicting none (1.04 against 0.54 J/m²). The dipole is unchecked. Where two metals' barriers were calculated to differ by 0.65 eV or more, the measured difference was typically a third of that, so a ranking of metals is the calculation's, and may not hold in real contacts. The 25 electron barriers that were calculated at 0.6 eV or less, with 1.5 eV or more for holes, were 0.5 eV too low on average. About a fifth of the library was added after this comparison: most of its magnets, ordered alloys and semimetals, every crystal of over 24 atoms, and those with Pr, Nd or a noble gas. Eleven electron barriers with those metals, seven of them Cr's, were then 0.77 eV off, or 0.43 without Cr on BN, which was 2.2 eV too low. Three more were stopped unfinished.", "properties": {"electron barrier": {"bar": "missed, with an error in a change of substrate of 0.63 eV, against a bar of 0.40 and 1.31 for predicting no change", "least_change_taken_as_resolved": "0.65 eV"}, "hole barrier": {"bar": "missed, with an error in a change of substrate of 0.80 eV, against a bar of 0.40 and 1.71 for predicting no change", "least_change_taken_as_resolved": "0.8 eV"}}, "failed": {"a barrier's change between two metals on one substrate": "an error of 0.44 eV, against a bar of 0.40 and 0.38 for predicting no change", "work of separation": "an error in a change of 1.04 J/m², against a bar of 0.45 and 0.54 for predicting no change"}}, "known_limit": "Against measurements of liquid metals on crystals with a gap, this method's works of separation did worse than predicting no change. They are those of ideal, clean faces, and can be many times the measured ones, above all on diamond, SiC and nitrides. Our DFT code often warns that a k-mesh, which is shifted off Γ, lacks the crystal's symmetry. For 107 bulk crystals with that warning, the HSE06 gaps were within 0.1 eV of VASP's. Its effect on the slabs is untested.", "warnings": ["Nothing tests how far the two crystals would react in time, or whether this interface could be grown. Other faces, endings or oxygen contents can give very different values."], "caution": "Some of these results are doubtful; see the notes after them.", "substrate": {"formula": "LiAlSi", "space_group": "F-43m", "lattice_lengths_A": [5.909, 5.909, 5.909], "face": "(110)", "cells_in_the_ending": 1, "outer_planes_before_relaxing": "LiAlSi, LiAlSi at 2.1 Å", "on_the_relaxed_bare_face": "each element's outermost atom lies at a depth of 0.0 Å for Li, 0.3 Å for Si and 0.8 Å for Al", "hse06_gap_eV": 0.46, "r2scan_rvv10_gap_without_spin_orbit_coupling_eV": 0.27, "spin_orbit_coupling_included": false, "bare_ionisation_energy_eV": 4.07, "bare_electron_affinity_eV": 3.6}, "film": {"formula": "PtGe2", "space_group": "Pnnm", "lattice_lengths_A": [5.759, 6.216, 2.939], "face": "(110)", "cells_in_the_ending": 1, "outer_planes_before_relaxing": "Ge, Ge at 1.1 Å, Pt₂ at 1.9 Å, Ge at 2.8 Å", "on_the_relaxed_bare_face": "each element's outermost atom lies at a depth of 0.0 Å for Ge and 1.3 Å for Pt", "note": "The lattice lengths are the unstrained crystal's, and the bare levels the strained film's.", "bare_work_function_eV": 4.5}, "fit": "2 cells of PtGe₂(110) on 2 of LiAlSi(110), with [001] along [001], in 49.4 Å² and 102 atoms; the film is strained by +0.5% and −1.4% in the plane and +0.4% along its normal", "values": {"electron_barrier_eV": 0.22, "hole_barrier_eV": 0.25, "work_of_separation_J_per_m2": 1.26, "shortest_distance_across_A": 2.35, "interface_dipole_eV": 0.68}, "standard_errors": {}, "definitions": {"electron_barrier_eV": "The substrate's conduction edge less the Fermi level.", "hole_barrier_eV": "The Fermi level less the substrate's valence edge.", "work_of_separation_J_per_m2": "The energy to part the interface into two relaxed slabs, with the film still strained.", "shortest_distance_across_A": "The shortest distance between an atom of the substrate and one of the film.", "interface_dipole_eV": "How far joining raises the film's levels against the substrate's, from where a common vacuum level puts them."}, "search": ["the learned potential PET-MAD, with D3's dispersion, relaxed 32 placings, and has a work of separation of 1.52 J/m² for this one", "LiAlSi ends, before relaxing and in one cell of its face, in LiAlSi, LiAlSi at 2.1 Å", "PtGe₂ ends, before relaxing and in one cell of its face, in Ge, Ge at 1.1 Å, Pt₂ at 1.9 Å, Ge at 2.8 Å"], "other_endings": [], "bonding": "shortest distance across 2.35 Å (Ge–Si, the film's atom first); contacts within 1.17 times their covalent radii and 0.7 Å of both atoms' shortest: Ge–Si 6.1 per nm² at 2.35–2.61 Å, Pt–Al 4.1 per nm² at 2.68–2.91 Å, Ge–Li 10.1 per nm² at 2.70–2.86 Å, Ge–Al 2.0 per nm² at 2.73 Å, Pt–Li 6.1 per nm² at 2.78–3.03 Å", "structure": {"cell_A": [[0.0, 5.909, 0.0], [-8.356, 0.0, 0.0], [0.0, 0.0, 48.0]], "symbols": "Li Al Si Li Al Si Li Al Si Li Al Si Li Al Si Li Al Si Li Al Si Li Al Si Li Al Si Li Al Si Li Al Si Li Al Si Li Al Si Li Al Si Li Al Si Li Al Si Li Al Si Li Al Si Li Al Si Li Al Si Li Al Si Li Al Si Ge Ge Pt Pt Ge Ge Ge Ge Pt Pt Ge Ge Ge Ge Pt Pt Ge Ge Ge Ge Pt Pt Ge Ge Ge Ge Pt Pt Ge Ge Ge Ge Pt Pt Ge Ge", "substrate_atoms": 66, "positions_from_the_learned_potential_A": [[-4.18, 0.16, 6.98], [-8.35, 3.34, 7.77], [-2.09, 4.47, 7.24], [-2.09, 2.92, 9.44], [-2.08, 5.86, 9.34], [-8.35, 1.43, 9.37], [-4.18, 0.01, 11.47], [-4.18, 2.97, 11.46], [-2.09, 4.44, 11.49], [-2.09, 2.95, 13.55], [-2.09, 0.0, 13.55], [-4.18, 1.48, 13.55], [-0.0, 5.91, 15.64], [-4.18, 2.95, 15.64], [-2.09, 4.43, 15.64], [-2.09, 2.95, 17.73], [-2.09, 0.0, 17.73], [-4.18, 1.48, 17.73], [-4.18, 0.0, 19.82], [-0.0, 2.95, 19.82], [-2.09, 4.43, 19.82], [-2.09, 2.95, 21.91], [-2.09, 5.91, 21.91], [-0.0, 1.48, 21.91], [-4.17, 5.91, 23.99], [-4.16, 2.95, 24.0], [-2.09, 4.43, 23.97], [-2.08, 2.96, 26.07], [-2.07, 0.0, 26.03], [-4.14, 1.46, 26.1], [-4.18, 0.12, 28.39], [-4.24, 3.11, 28.12], [-2.08, 4.49, 28.1], [-8.35, 0.16, 6.98], [-4.18, 3.34, 7.77], [-6.27, 4.47, 7.24], [-6.27, 2.92, 9.44], [-6.26, 5.86, 9.34], [-4.17, 1.43, 9.37], [-8.36, 0.01, 11.47], [-8.35, 2.97, 11.46], [-6.27, 4.44, 11.49], [-6.27, 2.95, 13.55], [-6.27, 0.0, 13.55], [0.0, 1.48, 13.55], [-4.18, 5.91, 15.64], [0.0, 2.95, 15.64], [-6.27, 4.43, 15.64], [-6.27, 2.95, 17.73], [-6.27, 0.0, 17.73], [0.0, 1.48, 17.73], [0.0, 0.0, 19.82], [-4.18, 2.95, 19.82], [-6.27, 4.43, 19.82], [-6.27, 2.95, 21.91], [-6.27, 5.91, 21.91], [-4.18, 1.48, 21.91], [-0.01, 0.0, 23.99], [-0.02, 2.96, 24.0], [-6.27, 4.44, 23.96], [-6.26, 2.83, 25.9], [-6.28, 0.07, 25.99], [-0.03, 1.47, 26.09], [-8.22, 0.09, 28.51], [-0.02, 2.92, 28.22], [-6.36, 4.35, 27.78], [-3.3, 1.78, 41.02], [-7.4, 3.25, 40.28], [-0.95, 1.78, 39.6], [-5.06, 3.26, 39.6], [-2.74, 3.25, 38.63], [-5.73, 1.78, 37.67], [-8.18, 1.78, 37.34], [-2.85, 3.26, 36.17], [-4.7, 1.78, 35.38], [-0.52, 3.26, 35.38], [-6.56, 3.26, 34.61], [-1.16, 1.78, 33.35], [-3.64, 1.81, 33.08], [-6.73, 3.1, 32.13], [-0.08, 1.8, 30.56], [-4.4, 3.2, 31.05], [-1.97, 3.35, 30.42], [-5.96, 1.7, 29.61], [-3.3, 4.73, 41.02], [-7.4, 0.3, 40.28], [-0.95, 4.73, 39.6], [-5.06, 0.3, 39.6], [-2.74, 0.3, 38.63], [-5.73, 4.73, 37.67], [-8.18, 4.73, 37.34], [-2.85, 0.3, 36.17], [-4.7, 4.74, 35.38], [-0.52, 0.3, 35.38], [-6.56, 0.3, 34.66], [-1.23, 4.74, 33.43], [-3.68, 4.67, 33.09], [-6.69, 0.5, 32.22], [-8.33, 4.8, 31.31], [-4.33, 0.31, 31.24], [-2.02, 0.15, 30.21], [-6.07, 4.85, 30.05]], "relaxed_positions_A": [[-4.18, 0.16, 6.98], [-8.35, 3.34, 7.77], [-2.09, 4.47, 7.24], [-2.09, 2.92, 9.44], [-2.08, 5.86, 9.34], [-8.35, 1.43, 9.37], [-4.18, 0.01, 11.47], [-4.18, 2.97, 11.46], [-2.09, 4.44, 11.49], [-2.09, 2.95, 13.55], [-2.09, 0.0, 13.55], [-4.18, 1.48, 13.55], [0.0, 5.91, 15.64], [-4.18, 2.95, 15.64], [-2.09, 4.43, 15.64], [-2.09, 2.95, 17.73], [-2.09, 0.0, 17.73], [-4.18, 1.48, 17.73], [-4.18, 0.0, 19.82], [0.0, 2.95, 19.82], [-2.09, 4.43, 19.82], [-2.09, 2.95, 21.91], [-2.09, 5.91, 21.91], [0.0, 1.48, 21.91], [-4.16, 5.91, 24.0], [-4.15, 2.96, 24.01], [-2.08, 4.43, 23.98], [-2.07, 2.98, 26.07], [-2.06, 0.01, 26.04], [-4.13, 1.46, 26.16], [-4.2, 0.11, 28.43], [-4.18, 3.11, 28.18], [-2.06, 4.51, 28.12], [-8.35, 0.16, 6.98], [-4.18, 3.34, 7.77], [-6.27, 4.47, 7.24], [-6.27, 2.92, 9.44], [-6.26, 5.86, 9.34], [-4.17, 1.43, 9.37], [-8.36, 0.01, 11.47], [-8.35, 2.97, 11.46], [-6.27, 4.44, 11.49], [-6.27, 2.95, 13.55], [-6.27, 0.0, 13.55], [0.0, 1.48, 13.55], [-4.18, 5.91, 15.64], [0.0, 2.95, 15.64], [-6.27, 4.43, 15.64], [-6.27, 2.95, 17.73], [-6.27, 0.0, 17.73], [0.0, 1.48, 17.73], [0.0, 0.0, 19.82], [-4.18, 2.95, 19.82], [-6.27, 4.43, 19.82], [-6.27, 2.95, 21.91], [-6.27, 5.91, 21.91], [-4.18, 1.48, 21.91], [-0.0, 0.01, 24.0], [-0.01, 2.96, 24.01], [-6.26, 4.44, 23.97], [-6.25, 2.81, 25.88], [-6.28, 0.05, 26.01], [-0.02, 1.47, 26.14], [-8.22, 0.08, 28.55], [-0.03, 2.88, 28.28], [-6.34, 4.3, 27.81], [-3.32, 1.77, 41.07], [-7.42, 3.25, 40.33], [-0.97, 1.77, 39.65], [-5.08, 3.25, 39.65], [-2.76, 3.25, 38.68], [-5.75, 1.77, 37.73], [-8.2, 1.77, 37.39], [-2.87, 3.25, 36.22], [-4.72, 1.78, 35.43], [-0.54, 3.25, 35.43], [-6.57, 3.24, 34.63], [-1.19, 1.78, 33.42], [-3.66, 1.81, 33.13], [-6.76, 3.15, 32.14], [-0.11, 1.78, 30.73], [-4.44, 3.2, 31.08], [-2.01, 3.34, 30.45], [-6.0, 1.7, 29.65], [-3.32, 4.73, 41.07], [-7.42, 0.29, 40.33], [-0.97, 4.72, 39.65], [-5.08, 0.3, 39.65], [-2.76, 0.29, 38.68], [-5.75, 4.73, 37.73], [-8.2, 4.73, 37.39], [-2.87, 0.3, 36.22], [-4.72, 4.73, 35.43], [-0.54, 0.3, 35.43], [-6.58, 0.31, 34.7], [-1.24, 4.74, 33.49], [-3.72, 4.67, 33.13], [-6.7, 0.46, 32.26], [-8.38, 4.83, 31.34], [-4.36, 0.3, 31.29], [-2.06, 0.13, 30.23], [-6.09, 4.85, 30.09]], "largest_force_eV_per_A": 0.027}, "notes_on_the_results": {"warnings": ["The joined cell has rearranged, moving an atom of Ge in PtGe₂ by 1.3 Å, and another search could end elsewhere."]}, "run_times": ["structure search with the learned potential PET-MAD and D3 (102 atoms): 201 s on 16 vCPUs (AMD EPYC).", "r²SCAN+rVV10 potentials and edges of a bulk crystal in our DFT code (3 atoms): 9 s on 16 vCPUs (Intel Xeon).", "HSE06 band edges of a bulk crystal in our DFT code (3 atoms): 5 s on 16 vCPUs (AMD EPYC).", "r²SCAN+rVV10 relaxation of a slab in our DFT code, 3 runs (36 to 102 atoms): 73 to 315 s each on 16 vCPUs (Intel Xeon).", "r²SCAN+rVV10 single point of a slab in our DFT code, 3 runs (36 to 102 atoms): 47 to 250 s each on 16 vCPUs (Intel Xeon)."]}